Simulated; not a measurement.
{"formula": "RuBr4F6", "space_group": "P2_1/c", "property": "Bader charges", "method": {"name": "r²SCAN+rVV10, with Bader's analysis of the density", "program": "our DFT code", "known_error": "In our tests on over 100 crystals, our DFT code's and VASP's mean charges of an element differed by 0.01 e in the median, and by about 0.3 e at most, in perchlorates, where our DFT code's match a calculation with all the electrons."}, "notes": ["A Bader charge is not an oxidation state: in a salt it's usually smaller, and in an alloy it also counts how the atoms share the space.", "Our own script averages the atoms' charges, and gives any maximum of the density on a bond between two like atoms of a non-metal or metalloid to those atoms.", "The remaining notes are on the crystal's structure and ground state.", "Without a U, the gap in r²SCAN+rVV10 of a compound with moments on an open d shell can be several times too narrow.", "r²SCAN+rVV10 can choose the wrong magnetic order, or give one to a crystal that really has none."], "caution": "The crystal's structure or ground state is in some doubt; see the notes after the results.", "structure": {"cell": {"a": 5.304, "b": 10.714, "c": 7.481, "beta": 87.09}, "sites": [["Ru", "2a", 0, 0, 0], ["Br", "4e", 0.236, 0.131, 0.4512], ["Br", "4e", 0.4479, 0.649, 0.8594], ["F", "4e", 0.1319, 0.576, 0.2895], ["F", "4e", 0.0957, 0.639, 0.6344], ["F", "4e", 0.3048, 0.078, 0.0374]], "relaxed_in": "r²SCAN+rVV10", "starting_structure": "a guess, made by putting other elements into another crystal's structure, and relaxing or resizing it with learned potentials"}, "values": {"mean_charges_e": {"Ru": 2.52, "Br": 0.23, "F": -0.58}, "mean_basin_volumes_Å3": {"Ru": 9.3, "Br": 28.7, "F": 14.7}}, "ground_state": {"method": "r²SCAN+rVV10", "program": "our DFT code", "energy_above_hull_meV_per_atom": 0, "magnetic_order": "antiferromagnetic"}, "notes_on_the_results": {"notes": ["The remaining notes are on the crystal's structure and ground state.", "The ground state leaves out spin–orbit coupling, which is strong on Ru, and can change or remove the moments, and with them the order and any gap."]}, "run_times": {"this_property": ["Our DFT code, r²SCAN+rVV10 single point with Bader charges (22 atoms, 108 k-points, spin-polarised): 29 s on 16 vCPUs (AMD EPYC)."]}}